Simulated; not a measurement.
{"formula": "TiNbMn", "space_group": "I4mm", "property": "magnetic ground state among collinear orders", "method": {"name": "r²SCAN", "program": "dft", "known_error": "On metals of V to Ni other than oxides and halides in our tests, it told rightly whether a magnet has a net moment or is an antiferromagnet in 82 of 96, made strong magnets' net moments 14% too large on average, and gave moments to 13 of 22 that have no magnetic order. Its competing phases and elements may have used any of our builds. Put on one zero, their energies agreed within 0.13 meV per atom in nine of ten, but about one magnetic run in fifty ended in another state."}, "values": {"magnetic_order": "none", "kind_of_order_is_decided_in_this_method": true, "net_moment_μB_per_formula_unit": 0.0}, "structure": {"cell": {"a": 3.04, "c": 9.662}, "sites": [["Ti", "2a", 0, 0, 0], ["Nb", "2a", 0, 0, 0.3039], ["Mn", "2a", 0, 0, 0.6517]], "relaxed_in": "r²SCAN", "starting_structure": "a guess, made by putting other elements into a known structure and scaling its cell"}, "ground_state": {"method": "r²SCAN", "program": "dft", "energy_above_hull_meV_per_atom": 68}, "notes_on_the_results": {"notes": ["No lower state came from starting with parallel or opposed spins."]}}